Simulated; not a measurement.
{"series": "Single impacts of Ar at 25 eV on bare faces of the class: metal, along the normal, aimed at a point 0.1 Å from the middle of the widest gap between the top atoms", "what_changes": "the material or face, and with it the cell", "about": "These values are gathered from the members' own records, and the series may have further members that aren't given here. A pair of members is compared in the methods that have both. The methods disagree on it if two put it in opposite orders, each by more than any stated margin, and it's otherwise too close to tell if one is within that margin. Signs are counted likewise. A percentage is null where the mean size is within the margin. Agreement between methods doesn't show that they're right.", "quantities": [{"quantity": "the share of its energy that the projectile takes away, in %", "methods_and_checks": ["Each value is from one trajectory of a neutral atom into a slab at rest, by Born–Oppenheimer dynamics in VASP in the functional that is named. In r²SCAN this method passed our check against measured scattering and trapping of noble gases on Pt and W, which doesn't test damage or sputtering. The periodic cells are small, which can change what leaves and the damage. Such cells were tested against much larger ones with Ar, on a learned potential. Where either cell lost an atom off its top, both lost as many in about 70%. The counts of broken bonds differed by 28% of their mean. Bonds are judged by distance."], "members": [{"member": "bare Cu(111)", "note": "In r²SCAN: The Ar is reflected, and keeps 2.17 eV (8.7% of its energy). Nothing else leaves within 244 fs. No bond is left broken or new.", "r²SCAN": 8.7}, {"member": "bare Mo(110)", "note": "In r²SCAN: The Ar is reflected, and keeps 2.44 eV (9.8% of its energy). Nothing else leaves within 502 fs. No bond is left broken or new.", "r²SCAN": 9.8}, {"member": "bare Ru(0001)", "note": "In r²SCAN: The Ar is reflected, and keeps 3.24 eV (13.0% of its energy). Nothing else leaves within 207 fs. No bond is left broken or new.", "r²SCAN": 13.0}, {"member": "bare W(110)", "note": "In r²SCAN: The Ar is reflected, and keeps 4.79 eV (19.2% of its energy). Nothing else leaves within 429 fs. No bond is left broken or new.", "r²SCAN": 19.2}]}, {"quantity": "the projectile's greatest depth beneath the host's highest atom, in Å", "methods_and_checks": ["Each value is from one trajectory of a neutral atom into a slab at rest, by Born–Oppenheimer dynamics in VASP in the functional that is named. In r²SCAN this method passed our check against measured scattering and trapping of noble gases on Pt and W, which doesn't test damage or sputtering."], "members": [{"member": "bare Cu(111)", "r²SCAN": -0.15}, {"member": "bare Mo(110)", "r²SCAN": 0.1}, {"member": "bare Ru(0001)", "r²SCAN": -0.39}, {"member": "bare W(110)", "r²SCAN": -0.32}]}, {"quantity": "the greatest kinetic energy of any of the slab's atoms, in eV", "methods_and_checks": ["Each value is from one trajectory of a neutral atom into a slab at rest, by Born–Oppenheimer dynamics in VASP in the functional that is named. In r²SCAN this method passed our check against measured scattering and trapping of noble gases on Pt and W, which doesn't test damage or sputtering."], "members": [{"member": "bare Cu(111)", "r²SCAN": 5.26}, {"member": "bare Mo(110)", "r²SCAN": 5.41}, {"member": "bare Ru(0001)", "r²SCAN": 4.52}, {"member": "bare W(110)", "r²SCAN": 5.63}]}, {"quantity": "the potential energy at the step with the greatest force on the projectile, in eV", "methods_and_checks": ["Single points in VASP on structures from one r²SCAN trajectory for each member, counted from the slab at rest and the projectile far away. All the methods share those structures, and what an impact leaves is partly chance, so their agreement doesn't make a jump between members a trend. No such energy has been checked against a measurement."], "members": [{"member": "bare Cu(111)", "r²SCAN": 13.14, "r²SCAN+rVV10": 12.91, "PBEsol": 12.36, "RPBE": 14.48}, {"member": "bare Mo(110)", "r²SCAN": 13.84, "r²SCAN+rVV10": 13.62, "PBEsol": 12.65, "RPBE": 14.65}, {"member": "bare Ru(0001)", "r²SCAN": 14.82, "r²SCAN+rVV10": 14.58, "PBEsol": 13.8, "RPBE": 15.9}, {"member": "bare W(110)", "r²SCAN": 15.31, "r²SCAN+rVV10": 15.08, "PBEsol": 14.15, "RPBE": 16.25}], "agreement": {"margin": 0.2, "all methods": {"on_each_member's_sign": {"agree": 4, "disagree": 0}, "on_each_pair's_order": {"agree": 5, "disagree": 0, "too_close_to_tell": 1}}, "r²SCAN+rVV10 against r²SCAN": {"on_each_member's_sign": {"agree": 4, "disagree": 0}, "on_each_pair's_order": {"agree": 6, "disagree": 0}, "mean_difference": -0.23, "mean_absolute_difference_as_percent_of_the_mean_size": 1.6, "mean_absolute_difference_in_changes_between_members_as_percent_of_their_mean_size": 0.8}, "PBEsol against r²SCAN": {"on_each_member's_sign": {"agree": 4, "disagree": 0}, "on_each_pair's_order": {"agree": 6, "disagree": 0}, "mean_difference": -1.04, "mean_absolute_difference_as_percent_of_the_mean_size": 7.3, "mean_absolute_difference_in_changes_between_members_as_percent_of_their_mean_size": 18.3}, "RPBE against r²SCAN": {"on_each_member's_sign": {"agree": 4, "disagree": 0}, "on_each_pair's_order": {"agree": 5, "disagree": 0, "too_close_to_tell": 1}, "mean_difference": 1.04, "mean_absolute_difference_as_percent_of_the_mean_size": 7.3, "mean_absolute_difference_in_changes_between_members_as_percent_of_their_mean_size": 23.1}}}]}